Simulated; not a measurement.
{"formula": "Ca2Ni2Ag", "space_group": "Immm", "property": "orbital make-up of the electronic states", "method": {"name": "r²SCAN, with Löwdin's projections of the states", "program": "our DFT code", "known_error": "In our tests on 61 crystals, our DFT code and VASP agreed within 0.05 eV on a centre and 1 point on a share nine times in ten, but another choice of orbitals often changes a share by 10 to 60% of itself, and typically moves a centre by 0.1 eV, or by 0.3 for an early metal's d and 0.7 for a metal's p."}, "notes": ["Our DFT code projects the states on free atoms' orbitals, made orthogonal by Löwdin's method, and our own script averages over energy, so counts and shares are approximate.", "A shell's centre is the mean energy of the middle 80% of its filled states, over all its element's atoms, and its marks are the means around their 10% and 90% points. Its count includes its share of the bonds, so a formally empty shell has one too.", "Energies are from the Fermi level, and states are counted down to −12 eV. A shell may have gaps between its marks, so its centre is a mean and needn't be a level. Weight in a distant band can pull a mark far out, and the centre too.", "Densities of states are of both spins, and are converged to about 5%, except beside narrow peaks and in dips. Those at the Fermi level are averaged over about 0.1 eV, so beside a steep edge they take in its tail.", "The rest of the states lies in shells that aren't named, such as most elements' outer s, or in no orbital, as between the atoms. Most metals' empty p shells aren't projected on, so their neighbours' counts and shares take in part of that weight.", "The empty d shell of Ca is projected on for the shares, and not for the counts.", "The d shell of Ca is wide enough to take in part of the neighbours' states, so its weight at the Fermi level can be too high."], "structure": {"cell": {"a": 4.328, "b": 5.284, "c": 8.543}, "sites": [["Ca", "4i", 0, 0, 0.2982], ["Ni", "4g", 0, 0.2783, 0], ["Ag", "2b", 0, 0.5, 0.5]], "relaxed_in": "r²SCAN", "starting_structure": "a guess, made by putting other elements into another crystal's structure, and relaxing or resizing it with learned potentials"}, "values": {"filled_shells": {"Ni 3d": {"electrons_per_atom": 9.1, "centre_eV": -1.37, "lower_mark_eV": -2.1, "upper_mark_eV": -0.6}, "Ag 4d": {"electrons_per_atom": 9.9, "centre_eV": -5.14, "lower_mark_eV": -5.5, "upper_mark_eV": -4.5}}, "states_at_the_fermi_level_per_eV_per_atom": 0.4, "mean_states_per_eV_per_atom_in_ranges_from_the_fermi_level": {"−1.5 to 0 eV": 1.68, "−0.3 to 0 eV": 0.45, "0 to 0.3 eV": 0.45, "0 to 1.5 eV": 0.55}, "shares_at_the_fermi_level_percent": {"Ni 3d": 42, "Ca 3d": 20, "Ag 4d": 3, "the rest": 36}, "states_at_the_fermi_level_per_eV_per_atom_of_its_element": {"Ca 3d": 0.2, "Ni 3d": 0.42, "Ag 4d": 0.053}}, "ground_state": {"method": "r²SCAN", "program": "our DFT code", "energy_above_hull_meV_per_atom": 76, "magnetic_order": "none"}, "notes_on_the_results": {"notes": ["Within 1.5 eV of the Fermi level the density of states, per eV and atom and averaged over about 0.1 eV, is highest (3.37) at −1.15 eV. It stays above half of that from −1.43 to −0.83 eV. Within 1.5 eV of the Fermi level it is lowest (0.40) at −0.05 eV."]}, "run_times": {"this_property": ["Our DFT code, r²SCAN single point with density of states, 2 runs (5 atoms, 9×9×9 k-mesh, 17×17×17 k-mesh for the density of states): 13 to 29 s each on 16 vCPUs.", "Of these, the runs added for the analysis of the shells (methods run: r²SCAN) used 7.7 vCPU-minutes.", "Of these, the runs added for the analysis of the Fermi level (methods run: r²SCAN) used 3.5 vCPU-minutes.", "A calculation may also rest on runs that weren't added for it."]}}